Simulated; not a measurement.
{"property": "how strain changes a point defect's energies", "host": "zinc-blende InP", "formula": "InP", "defect": "Na on a site of In", "symbol": "Na_In", "method": "Plane-wave PAW DFT, in a supercell of 256 sites with one k-point away from Γ, Gaussian smearing of 0.01 eV and no symmetry, at 0 K and without vibrations, dispersion or spin–orbit coupling. Each charge starts from its own lowest site, structure and spin, which a search of many sites, rebonded shapes and random moves had found in r²SCAN and HSE06, without strain. HSE06 relaxed the atoms to 0.005 eV/Å without strain, and to 0.01 at each strain of the series. DD-r²SCAN and r²SCAN each moved the atoms again, without strain. Each method has its own lattice and elastic constants, and its cutoff's middle is 390 eV in HSE06, 450 eV in DD-r²SCAN and 450 eV in r²SCAN. DD-r²SCAN is a dielectric-dependent global hybrid on r²SCAN, whose 10.3% of exact exchange is the inverse of r²SCAN's optical permittivity. Each relaxed cell was searched for lower electronic states, with an open shell's net spin held. A strained one starts from the unstrained structure and magnetic order, so another form may come lower under strain. Dipoles come from the stress less the perfect supercell's, averaged over the defect's own symmetry. Charged formation energies have Kumagai and Oba's correction, with r²SCAN's static permittivity and its slope in the strain. Their dipoles take the band edge's own slope, in place of the program's estimated offset.", "known_error": "Against measurements, and as a share of their mean size, HSE06 missed the volumes of 12 dopants in Si, Ge, GaAs and diamond by 20% on average, the pressure shifts of 16 levels in Si, Ge, GaAs and InP by 19%, and the traceless dipoles of 6 defects in Si and diamond by 26%, with every clear sign right. Most of those levels' shifts are largely the band's own. No other host was checked, and so no oxide or nitride.", "definitions": "Strain and stress are positive in tension. The conventional cell's a lies along x and its b in the plane of x and y, and tensors are listed as xx, yy, zz, yz, xz and xy. The elastic dipole is minus the formation energy's slope in the strain, with the atoms' chemical potentials fixed. The relaxation volume is that energy's slope in the pressure, where 1 Å³ is 6.24 meV/GPa. It's the crystal's change of volume at a fixed number of sites. An atom's listed neighbours are only its nearest, and may leave out bonds that are over about a tenth longer. A charged defect's values depend on where its electrons go, and have the Fermi level tied to the valence band's top unless they name the conduction band. Where a strain splits either edge, dipoles and slopes take its mean, while the series takes the highest valence state and the lowest conduction one. Under biaxial strain the crystal is a film on the named plane with a free face, and under uniaxial stress a bar along the named direction with free sides, both by linear elasticity. Slopes are for the printed orientation under each equivalent plane or direction. The series takes at each sign the one that lowers the energy most, as if the defect could turn. Each charge is oriented and turned by itself, so the difference of two charges' printed slopes needn't be a level's.", "notes": ["By the search it can also take the charge 0, at which it wasn't strained."], "host_crystal": {"space_group": "F-43m", "a_b_c_Å": {"HSE06": [5.902, 5.902, 5.902], "DD-r²SCAN": [5.892, 5.892, 5.892], "r²SCAN": [5.907, 5.907, 5.907]}, "volume_per_atom_Å3": {"HSE06": 25.7, "DD-r²SCAN": 25.57, "r²SCAN": 25.76}, "bulk_modulus_GPa": {"HSE06": 69, "DD-r²SCAN": 71, "r²SCAN": 68}, "elastic_constants_in_HSE06_GPa": {"C11": 100, "C12": 54, "C44": 47}, "band_gap_eV": {"HSE06": 1.36, "DD-r²SCAN": 1.53, "r²SCAN": 1.03}, "gap_under_pressure_meV_per_GPa": {"HSE06": 88.5, "DD-r²SCAN": 87.7, "r²SCAN": 85.5}, "dipole_to_add_per_unit_charge_for_the_conduction_band_in_HSE06_eV": [6.1, 6.1, 6.1, 0.0, 0.0, 0.0]}, "states": [{"charge": -1, "net_spin_μB": 1, "structure_in_HSE06": {"point_group_within_0.04_Å": "3m", "in_words": "One Na has 4 P at 2.66 to 2.79 Å, and lies 0.22 Å from a site of In, which in the perfect crystal has 4 neighbours at a mean 2.56 Å. The host's other largest moves are P by 0.45 Å. The largest moments, in μB, are 0.61 on P.", "nearest_atoms_Å": ["Na 0.00 0.00 0.00", "P -1.39 -1.61 -1.61", "P 1.61 1.39 -1.61", "P 1.61 -1.61 1.39", "P -1.61 1.61 1.61"]}, "Bader_charges_and_volumes_in_HSE06": "Na +0.80 e and 9.7 Å³; the perfect host's In +0.99 e and 21.4 Å³; the perfect host's P -0.99 e and 30.0 Å³", "elastic_dipole_eV": {"HSE06": [3.4, 3.4, 3.4, -1.0, 1.0, 1.0], "DD-r²SCAN": [3.3, 3.3, 3.3, -1.1, 1.1, 1.1], "r²SCAN": [2.9, 2.9, 2.9, -1.2, 1.2, 1.2]}, "relaxation_volume_Å3": {"HSE06": 7.9, "DD-r²SCAN": 7.4, "r²SCAN": 6.8}, "relaxation_volume_with_the_Fermi_level_at_the_conduction_band_Å3": {"HSE06": -6.3, "DD-r²SCAN": -6.7, "r²SCAN": -6.9}, "slopes_of_the_formation_energy": {"meV_per_%_of_biaxial_strain": {"(0 0 1), (0 1 0), (1 0 0)": {"HSE06": -32, "DD-r²SCAN": -30, "r²SCAN": -26}}, "meV_per_%_of_strain_under_uniaxial_stress": {"[1 1 0], [0 1 -1], [1 0 1]": {"HSE06": -26, "DD-r²SCAN": -26, "r²SCAN": -26}, "[1 -1 0], [1 0 -1], [0 1 1]": {"HSE06": -5, "DD-r²SCAN": -4, "r²SCAN": 0}}}}, {"charge": -2, "net_spin_μB": 0, "structure_in_HSE06": {"point_group_within_0.04_Å": "-43m", "in_words": "One Na has 4 P at 2.64 Å, and lies on a site of In, which in the perfect crystal has 4 neighbours at a mean 2.56 Å.", "nearest_atoms_Å": ["Na 0.00 0.00 0.00", "P -1.52 1.53 1.52", "P -1.52 -1.52 -1.53", "P 1.53 1.52 -1.53", "P 1.53 -1.52 1.52"]}, "Bader_charges_and_volumes_in_HSE06": "Na +0.79 e and 9.1 Å³", "elastic_dipole_eV": {"HSE06": [3.2, 3.2, 3.2, 0.0, 0.0, 0.0], "DD-r²SCAN": [3.1, 3.1, 3.1, 0.0, 0.0, 0.0], "r²SCAN": [2.8, 2.8, 2.8, 0.0, 0.0, 0.0]}, "relaxation_volume_Å3": {"HSE06": 7.3, "DD-r²SCAN": 6.9, "r²SCAN": 6.6}, "relaxation_volume_with_the_Fermi_level_at_the_conduction_band_Å3": {"HSE06": -21.1, "DD-r²SCAN": -21.2, "r²SCAN": -20.7}, "slopes_of_the_formation_energy": {"meV_per_%_of_biaxial_strain": {"(0 0 1), (0 1 0), (1 0 0)": {"HSE06": -29, "DD-r²SCAN": -28, "r²SCAN": -26}}, "meV_per_%_of_strain_under_uniaxial_stress": {"[1 1 0], [1 -1 0], [1 0 -1], [0 1 1], [0 1 -1], [1 0 1]": {"HSE06": -15, "DD-r²SCAN": -14, "r²SCAN": -13}}}}], "levels": [{"transition": "(-1/-2)", "above_the_valence_band_eV": {"HSE06": 0.52, "DD-r²SCAN": 0.56, "r²SCAN": 0.35}, "growth_of_its_distance_from_the_valence_band_meV_per_GPa": {"HSE06": -4, "DD-r²SCAN": -3, "r²SCAN": -1}, "growth_of_its_distance_from_the_conduction_band_meV_per_GPa": {"HSE06": 92, "DD-r²SCAN": 91, "r²SCAN": 86}}], "agreement_of_the_methods": "Each of the defect's volumes and slopes has 3 methods. Of the 9 that aren't close to zero, they agree on every sign, and their range is a median 9% of the largest size. With r²SCAN in a supercell of 512 sites with its own shape and k-point, the relaxation volume of the charge -1 is 6.8 Å³ against 6.8, which differs by 0% of the host's volume per atom. Its dipole's components change by up to 0.0 eV and its principal values by 0.1, of at most 4.1. With r²SCAN in a supercell of 512 sites with its own shape and k-point, the relaxation volume of the charge -2 is 6.5 Å³ against 6.6, which differs by 0% of the host's volume per atom. Its dipole's components change by up to 0.0 eV and its principal values by 0.0, of at most 2.8.", "series_in_HSE06": {"hydrostatic_pressure": {"volume_change_%": [-1.5, 0.0, 1.5], "pressure_GPa": [1.08, 0.0, -1.0], "band_gap_eV": [1.456, 1.364, 1.272], "charge_-1": {"change_in_formation_energy_meV": [48, 0, -54], "mean_distance_from_Na_to_its_4_nearest_P_Å": [2.672, 2.695, 2.718]}, "charge_-2": {"change_in_formation_energy_meV": [44, 0, -49], "mean_distance_from_Na_to_its_4_nearest_P_Å": [2.62, 2.642, 2.666]}, "(-1/-2)_above_the_valence_band_eV": [0.515, 0.519, 0.524]}, "biaxial_strain_on_(0 0 1)_unless_another_is_named": {"strain_%": [-2.0, -1.0, 0.0, 1.0, 2.0], "stress_GPa": [-2.05, -0.99, 0.0, 0.94, 1.82], "volume_change_per_unit_strain": 0.93, "band_gap_eV": [1.398, 1.384, 1.364, 1.24, 1.119], "rise_of_the_valence_top_beyond_its_mean_slope_meV": [75, 36, 0, 66, 127], "what_spin–orbit_coupling_would_add_to_that_rise_meV": [-3, -2, 0, -21, -28], "charge_-1": {"change_in_formation_energy_meV": [-46, -12, 0, -105, -220], "mean_distance_from_Na_to_its_4_nearest_P_Å": [2.666, 2.68, 2.695, 2.71, 2.724]}, "charge_-2": {"change_in_formation_energy_meV": [-114, -48, 0, -166, -333], "mean_distance_from_Na_to_its_4_nearest_P_Å": [2.616, 2.628, 2.642, 2.656, 2.669]}, "(-1/-2)_above_the_valence_band_eV": [0.452, 0.483, 0.519, 0.458, 0.406]}, "uniaxial_stress_along_[1 1 0]_unless_another_is_named": {"strain_%": [-1.0, 0.0, 1.0], "stress_GPa": [-0.97, 0.0, 0.94], "volume_change_per_unit_strain": 0.46, "band_gap_eV": [1.339, 1.364, 1.302], "rise_of_the_valence_top_beyond_its_mean_slope_meV": [51, 0, 32], "what_spin–orbit_coupling_would_add_to_that_rise_meV": [-18, 0, -8], "charge_-1": {"direction": ["[1 -1 0]", null, "[1 1 0]"], "change_in_formation_energy_meV": [-52, 0, -62], "mean_distance_from_Na_to_its_4_nearest_P_Å": [2.687, 2.695, 2.7]}, "charge_-2": {"change_in_formation_energy_meV": [-92, 0, -82], "mean_distance_from_Na_to_its_4_nearest_P_Å": [2.636, 2.642, 2.649]}, "(-1/-2)_above_the_valence_band_eV": [0.479, 0.519, 0.498]}}, "run_times": ["HSE06 relaxation and search for lower states of the perfect supercell, in the DFT code (256 atoms): 72 s on one H200.", "HSE06 relaxation and search for lower states, in the DFT code, 2 runs (256 atoms): 69 to 72 s each on one H200.", "HSE06 relaxations and searches for lower states under strain of the perfect supercell, in the DFT code, 4 runs (256 atoms): 112 to 225 s each on one H200.", "HSE06 relaxations and searches for lower states under strain, in the DFT code, 2 runs (256 atoms): 494 to 515 s each on one H200.", "DD-r²SCAN relaxation and search for lower states of the perfect supercell, in the DFT code (256 atoms): 83 s on one H200.", "DD-r²SCAN relaxation and search for lower states, in the DFT code, 2 runs (256 atoms): 92 to 98 s each on one H200.", "r²SCAN relaxation and search for lower states of the perfect supercell, in the DFT code, 2 runs (256 to 512 atoms): 167 to 1,691 s each on 32 vCPUs (AMD EPYC, Intel Xeon).", "r²SCAN relaxation and search for lower states, in the DFT code, 4 runs (256 to 512 atoms): 210 to 1,683 s each on 32 vCPUs (AMD EPYC, Intel Xeon).", "r²SCAN relaxation and search for lower states of the perfect supercell, in the DFT code, in which at least one calculation stopped for want of memory (512 atoms): 615 s on 32 vCPUs (AMD EPYC).", "r²SCAN relaxation and search for lower states, in the DFT code, in which at least one calculation stopped for want of memory, 2 runs (512 atoms): 429 to 1,010 s each on 32 vCPUs (Intel Xeon)."]}